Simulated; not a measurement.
{"material": "R-3c In₅Cl₉(10-11) on P4/ncc Sr₃SiO₅(101)", "family": "junctions of semiconductors and insulators", "design": {"substrate": "Sr3SiO5", "film": "In5Cl9", "fit": 1}, "method": "One abrupt interface between two stoichiometric slabs in vacuum, at 0 K, with the film strained to the substrate. Indices are on the axes of each space group's standard setting. Each crystal was relaxed beforehand in r²SCAN+rVV10 in VASP. The learned potential PET-MAD ranked its faces and endings, and with D3 chose the arrangement, and but for magnetic metals and some other magnets set the film's thinning and inner displacements and each slab's far face, which DFT holds as they are. r²SCAN+rVV10 in our DFT code (PAW, 480 eV, dipole correction) relaxed up to 6 Å on each side of the interface, and the same atoms of each slab alone, for up to three pairs of endings. The values are those of the pair with the highest work of separation less the cost of its two cuts, which is the potential's less what the bare slabs gain in DFT. Band edges are those of the unstrained bulk crystals in HSE06, plus any spin–orbit shift from r²SCAN in VASP, lined up by the atoms' potentials in each slab's middle, and followed to the interface along any field there.", "check_against_measurements": {"summary": "The valence offsets were compared with published measurements on 103 pairs, whatever face was measured, and the conduction offsets on 40, many of them derived from measured gaps. They were 0.91 and 0.93 eV off (root mean square). Half of the valence offsets were within 0.38 eV, but 19 missed by over 1 eV, and the worst by 3.9 eV. Sorted afterwards, those with a face that is said to be made neutral by a partly filled plane, or with a warning of a field, did no better than predicting no change, and those with a gap of over 6 eV were about 1.2 eV off. The work and the dipole are unchecked. About a fifth of the library was added after this comparison: most of its magnets, ordered alloys and semimetals, every crystal of over 24 atoms, and those with Pr, Nd or a noble gas.", "properties": {"valence offset": {"bar": "missed, with a mean error in a change of 0.92 eV, against a bar of 0.35 and 1.76 for predicting no change", "least_change_taken_as_resolved": "0.95 eV"}, "conduction offset": {"bar": "missed, with a mean error in a change of 0.70 eV, against a bar of 0.35 and 1.42 for predicting no change", "least_change_taken_as_resolved": "0.95 eV"}}}, "warnings": ["Only those faces of Sr₃SiO₅ that have small cells were tried, so it may have one of lower energy.", "Only those faces of In₅Cl₉ that have small cells were tried, so it may have one of lower energy.", "Nothing tests how far the two crystals would react in time, or whether this interface could be grown. Other faces, endings or oxygen contents can give very different values."], "caution": "Some of these results are doubtful; see the notes after them.", "substrate": {"formula": "Sr3SiO5", "space_group": "P4/ncc", "lattice_lengths_A": [6.902, 6.902, 10.787], "face": "(101)", "cells_in_the_ending": 1, "outer_planes_before_relaxing": "O₃, Sr₂O at 1.1 Å, Sr₂Si₂O₂ at 1.4 Å, Sr₂O at 1.8 Å (the cut goes through a plane of O₄, and leaves it partly filled, with O₃)", "on_the_relaxed_bare_face": "each element's outermost atom lies at a depth of 0.0 Å for O, 0.5 Å for Sr and 1.0 Å for Si", "hse06_gap_eV": 5.61, "r2scan_rvv10_gap_without_spin_orbit_coupling_eV": 4.64, "spin_orbit_coupling_included": true, "bare_ionisation_energy_eV": 5.8, "bare_electron_affinity_eV": 0.19}, "film": {"formula": "In5Cl9", "space_group": "R-3c", "lattice_lengths_A": [12.215, 12.215, 17.366], "face": "(10-11)", "cells_in_the_ending": 1, "outer_planes_before_relaxing": "Cl, InCl₂ at 1.6 Å, In at 2.1 Å, InCl₂ at 3.0 Å (the cut goes through a plane of InCl₃, and leaves it partly filled, with Cl)", "on_the_relaxed_bare_face": "each element's outermost atom lies at a depth of 0.0 Å for Cl and 2.0 Å for In", "note": "The lattice lengths are the unstrained crystal's, and the bare levels the strained film's.", "hse06_gap_eV": 3.68, "r2scan_rvv10_gap_without_spin_orbit_coupling_eV": 3.09, "spin_orbit_coupling_included": true, "bare_ionisation_energy_eV": 7.83, "bare_electron_affinity_eV": 4.15}, "fit": "2 cells of In₅Cl₉(10-11) on 2 of Sr₃SiO₅(101), with [1-210] along [10-1], in 176.8 Å² and 364 atoms; the film is strained by +4.8% and +1.8% in the plane and −3.2% along its normal", "values": {"valence_offset_eV": -0.14, "conduction_offset_eV": -2.07, "work_of_separation_J_per_m2": 0.85, "shortest_distance_across_A": 1.98, "interface_dipole_eV": 1.89, "alignment": "between types I and II, as the two valence edges are nearly level"}, "standard_errors": {}, "definitions": {"valence_offset_eV": "The film's valence edge less the substrate's.", "conduction_offset_eV": "The film's conduction edge less the substrate's.", "work_of_separation_J_per_m2": "The energy to part the interface into two relaxed slabs, with the film still strained.", "shortest_distance_across_A": "The shortest distance between an atom of the substrate and one of the film.", "interface_dipole_eV": "How far joining raises the film's levels against the substrate's, from where a common vacuum level puts them."}, "search": ["the learned potential PET-MAD, with D3's dispersion, relaxed 128 placings of 4 pairs of endings, and has a work of separation of 0.88 J/m² for this one", "Sr₃SiO₅ ends, before relaxing and in one cell of its face, in O₃, Sr₂O at 1.1 Å, Sr₂Si₂O₂ at 1.4 Å, Sr₂O at 1.8 Å (the cut goes through a plane of O₄, and leaves it partly filled, with O₃)", "In₅Cl₉ ends, before relaxing and in one cell of its face, in Cl, InCl₂ at 1.6 Å, In at 2.1 Å, InCl₂ at 3.0 Å (the cut goes through a plane of InCl₃, and leaves it partly filled, with Cl)"], "other_endings": ["in the same DFT with In₅Cl₉ ending in InCl, Cl₂ at 1.6 Å, In at 2.1 Å, InCl₂ at 3.0 Å (the cut goes through a plane of InCl₃, and leaves it partly filled, with InCl), which ranks 0.04 J/m² behind: valence offset −0.32 eV, conduction offset −2.25 eV, dipole +1.06 eV and work of separation 0.82 J/m², with a bare ionisation energy of 7.18 eV for In₅Cl₉ and In–O nearest across (its joined cell's furthest atom, of In, moved 4.79 Å; less sure, for a rearranged joined cell, a rearranged bare slab, the start of a reaction or of mixing and a slab that may have changed form)", "in the same DFT with Sr₃SiO₅ ending in O₂, O at 0.5 Å, Sr₂O at 1.2 Å, Sr₂Si₂O₂ at 1.6 Å (the cut goes through a plane of O₄, and leaves it partly filled, with O₂) and In₅Cl₉ ending in InCl, Cl₂ at 1.6 Å, In at 2.1 Å, InCl₂ at 3.0 Å (the cut goes through a plane of InCl₃, and leaves it partly filled, with InCl), which ranks 0.12 J/m² behind: valence offset −0.42 eV, conduction offset −2.35 eV, dipole +0.92 eV and work of separation 0.82 J/m², with a bare ionisation energy of 5.84 eV for Sr₃SiO₅, a bare ionisation energy of 7.18 eV for In₅Cl₉ and In–O nearest across (its joined cell's furthest atom, of In, moved 4.64 Å; less sure, for a rearranged joined cell, the start of a reaction or of mixing and a slab that may have changed form)"], "bonding": "shortest distance across 1.98 Å (In–O, the film's atom first); contacts within 1.17 times their covalent radii and 0.7 Å of both atoms' shortest: In–O 2.8 per nm² at 1.98–2.36 Å, Cl–Sr 7.9 per nm² at 2.89–3.44 Å", "structure": {"cell_A": [[0.0, 12.807, 0.0], [-13.805, 0.0, 0.0], [0.0, 0.0, 53.76]], "symbols": "O O O Sr Sr O O Sr Si Si Sr O O Sr Sr O O O O O O Sr Sr O O Sr Si Si Sr O O Sr Sr O O O O O O Sr Sr O O Sr Si Si Sr O O Sr Sr O O O O O O Sr Sr O O Sr Si Si Sr O O Sr Sr O O O O O O Sr Sr O O Sr Si Si Sr O O Sr Sr O O O O O O Sr Sr O O Sr Si Si Sr O O Sr Sr O O O O O O Sr Sr O O Sr Si Si Sr O O Sr Sr O O O O O O Sr Sr O O Sr Si Si Sr O O Sr Sr O O O O O O Sr Sr O O Sr Si Si Sr O O Sr Sr O O O O O O Sr Sr O O Sr Si Si Sr O O Sr Sr O O O O O O Sr Sr O O Sr Si Si Sr O O Sr Sr O O O O O O Sr Sr O O Sr Si Si Sr O O Sr Sr O O O O O O Sr Sr O O Sr Si Si Sr O O Sr Sr O O O O O O Sr Sr O O Sr Si Si Sr O O Sr Sr O O O Cl Cl In Cl In Cl In Cl Cl In Cl Cl In Cl Cl In Cl Cl In Cl In Cl Cl In Cl Cl In Cl Cl In Cl Cl In Cl In Cl Cl In Cl Cl In Cl Cl In Cl Cl In Cl In Cl Cl In Cl In Cl Cl Cl Cl In Cl In Cl In Cl Cl In Cl Cl In Cl Cl In Cl Cl In Cl In Cl Cl In Cl Cl In Cl Cl In Cl Cl In Cl In Cl Cl In Cl Cl In Cl Cl In Cl Cl In Cl In Cl Cl In Cl In Cl Cl", "substrate_atoms": 252, "positions_from_the_learned_potential_A": [[-1.99, 7.38, 7.19], [-6.86, 10.2, 7.1], [-5.47, 1.94, 7.3], [-5.66, 4.51, 7.84], [-2.03, 10.96, 7.59], [-0.87, 0.42, 7.88], [-4.51, 6.67, 7.85], [-3.17, 1.69, 8.31], [-6.83, 1.72, 8.17], [-3.29, 7.8, 8.06], [-6.64, 8.15, 7.96], [-0.87, 3.08, 8.1], [-3.87, 9.32, 8.07], [-5.57, 11.63, 8.26], [-2.07, 5.22, 8.57], [-2.79, 7.47, 9.6], [-3.47, 12.4, 9.27], [-6.3, 1.48, 9.72], [-4.08, 3.83, 9.52], [-6.9, 5.54, 9.63], [-1.25, 10.28, 9.91], [-4.75, 6.47, 10.63], [-1.26, 12.79, 10.63], [-6.17, 8.53, 10.57], [-2.44, 2.22, 10.84], [-3.54, 9.83, 10.79], [-3.45, 3.5, 11.0], [-6.97, 9.91, 10.96], [-6.96, 3.43, 11.1], [-5.92, 11.16, 10.92], [-2.65, 4.86, 11.41], [-4.76, 0.49, 11.36], [-1.3, 7.0, 11.4], [-4.53, 3.06, 12.15], [-3.45, 7.87, 12.3], [-0.72, 9.65, 12.45], [-2.73, 12.03, 12.47], [-6.9, 1.0, 12.61], [-5.83, 5.81, 12.76], [-5.62, 8.33, 13.53], [-2.17, 1.92, 13.53], [-0.72, 3.95, 13.54], [-4.53, 10.54, 13.84], [-3.45, 5.43, 13.87], [-6.9, 5.37, 13.91], [-3.45, 11.77, 13.91], [-6.9, 11.71, 13.95], [-1.08, 6.59, 13.98], [-4.18, 0.38, 14.28], [-5.62, 2.4, 14.29], [-2.17, 8.81, 14.29], [-2.38, 11.32, 15.06], [-3.45, 3.33, 15.21], [-6.18, 5.11, 15.35], [-4.18, 7.48, 15.37], [-6.9, 9.26, 15.52], [-1.08, 1.27, 15.67], [-4.73, 10.19, 16.44], [-1.28, 3.78, 16.44], [-6.18, 12.21, 16.45], [-2.38, 6.0, 16.74], [-3.45, 0.89, 16.78], [-3.45, 7.23, 16.82], [-6.9, 0.82, 16.82], [-6.9, 7.16, 16.86], [-5.83, 2.05, 16.89], [-2.73, 8.64, 17.19], [-4.73, 4.26, 17.19], [-1.28, 10.67, 17.19], [-4.53, 6.78, 17.96], [-3.45, 11.6, 18.12], [-0.72, 0.56, 18.26], [-2.73, 2.94, 18.28], [-6.9, 4.72, 18.42], [-5.83, 9.53, 18.58], [-5.62, 12.05, 19.35], [-2.17, 5.64, 19.35], [-0.72, 7.67, 19.35], [-4.53, 1.45, 19.65], [-3.45, 9.15, 19.68], [-6.9, 9.09, 19.72], [-3.45, 2.68, 19.72], [-6.9, 2.62, 19.76], [-1.08, 10.31, 19.8], [-4.18, 4.1, 20.09], [-5.62, 6.12, 20.1], [-2.17, 12.53, 20.1], [-2.38, 2.24, 20.87], [-3.45, 7.05, 21.03], [-6.18, 8.83, 21.17], [-4.18, 11.2, 21.19], [-6.89, 0.22, 21.27], [-1.04, 4.89, 21.56], [-4.72, 1.1, 22.23], [-1.28, 7.55, 22.26], [-6.11, 3.18, 22.3], [-2.41, 9.69, 22.62], [-3.51, 4.6, 22.6], [-3.45, 10.95, 22.63], [-6.91, 4.55, 22.72], [-6.93, 10.94, 22.67], [-5.9, 5.83, 22.77], [-2.64, 12.34, 22.93], [-4.69, 8.05, 22.98], [-1.26, 1.62, 23.0], [-4.57, 10.62, 23.75], [-3.42, 2.44, 24.01], [-0.56, 4.23, 24.21], [-2.81, 6.62, 23.78], [-6.97, 8.47, 24.23], [-5.94, 0.52, 24.2], [-5.52, 2.9, 25.15], [-2.11, 9.23, 25.53], [-0.62, 11.4, 25.26], [-4.16, 5.01, 25.35], [-3.38, 12.7, 25.36], [-6.83, 12.79, 25.5], [-3.32, 6.42, 25.32], [-6.61, 6.42, 25.51], [-1.06, 1.28, 25.67], [-4.31, 7.7, 25.57], [-5.62, 9.86, 25.85], [-2.2, 3.56, 25.95], [-1.96, 6.43, 26.2], [-3.5, 10.71, 26.68], [-5.77, 12.32, 26.61], [-8.89, 7.38, 7.19], [-13.77, 10.2, 7.1], [-12.37, 1.94, 7.3], [-12.56, 4.51, 7.84], [-8.93, 10.96, 7.59], [-7.77, 0.42, 7.88], [-11.41, 6.67, 7.85], [-10.07, 1.69, 8.31], [-13.73, 1.72, 8.17], [-10.2, 7.8, 8.06], [-13.54, 8.15, 7.96], [-7.77, 3.08, 8.1], [-10.77, 9.32, 8.07], [-12.47, 11.63, 8.26], [-8.97, 5.22, 8.57], [-9.69, 7.47, 9.6], [-10.37, 12.4, 9.27], [-13.21, 1.48, 9.72], [-10.99, 3.83, 9.52], [-13.8, 5.54, 9.63], [-8.15, 10.28, 9.91], [-11.66, 6.47, 10.63], [-8.16, 12.79, 10.63], [-13.07, 8.53, 10.57], [-9.34, 2.22, 10.84], [-10.44, 9.83, 10.79], [-10.35, 3.5, 11.0], [-0.07, 9.91, 10.96], [-0.05, 3.43, 11.1], [-12.82, 11.16, 10.92], [-9.55, 4.86, 11.41], [-11.67, 0.49, 11.36], [-8.2, 7.0, 11.4], [-11.43, 3.06, 12.15], [-10.35, 7.87, 12.3], [-7.63, 9.65, 12.45], [-9.63, 12.03, 12.47], [0.0, 1.0, 12.61], [-12.73, 5.81, 12.76], [-12.53, 8.33, 13.53], [-9.07, 1.92, 13.53], [-7.63, 3.95, 13.54], [-11.43, 10.54, 13.84], [-10.35, 5.43, 13.87], [0.0, 5.37, 13.91], [-10.35, 11.77, 13.91], [0.0, 11.71, 13.95], [-7.98, 6.59, 13.98], [-11.08, 0.38, 14.28], [-12.53, 2.4, 14.29], [-9.07, 8.81, 14.29], [-9.28, 11.32, 15.06], [-10.35, 3.33, 15.21], [-13.08, 5.11, 15.35], [-11.08, 7.48, 15.37], [0.0, 9.26, 15.52], [-7.98, 1.27, 15.67], [-11.63, 10.19, 16.44], [-8.18, 3.78, 16.44], [-13.08, 12.21, 16.45], [-9.28, 6.0, 16.74], [-10.35, 0.89, 16.78], [-10.35, 7.23, 16.82], [0.0, 0.82, 16.82], [0.0, 7.16, 16.86], [-12.73, 2.05, 16.89], [-9.63, 8.64, 17.19], [-11.63, 4.26, 17.19], [-8.18, 10.67, 17.19], [-11.43, 6.78, 17.96], [-10.35, 11.6, 18.12], [-7.63, 0.56, 18.26], [-9.63, 2.94, 18.28], [0.0, 4.72, 18.42], [-12.73, 9.53, 18.58], [-12.53, 12.05, 19.35], [-9.07, 5.64, 19.35], [-7.63, 7.67, 19.35], [-11.43, 1.45, 19.65], [-10.35, 9.15, 19.68], [0.0, 9.09, 19.72], [-10.35, 2.68, 19.72], [0.0, 2.62, 19.76], [-7.98, 10.31, 19.8], [-11.08, 4.1, 20.09], [-12.53, 6.12, 20.1], [-9.07, 12.53, 20.1], [-9.28, 2.24, 20.87], [-10.35, 7.05, 21.03], [-13.08, 8.83, 21.17], [-11.08, 11.2, 21.19], [-13.8, 0.24, 21.23], [-8.03, 4.93, 21.59], [-11.62, 1.05, 22.21], [-8.18, 7.5, 22.27], [-12.89, 3.2, 22.36], [-9.33, 9.68, 22.6], [-10.38, 4.56, 22.62], [-10.34, 10.96, 22.63], [-13.75, 4.55, 22.71], [-0.06, 10.98, 22.74], [-12.78, 5.87, 22.79], [-9.56, 12.37, 22.89], [-11.58, 8.06, 22.98], [-8.11, 1.58, 23.05], [-11.4, 10.63, 23.83], [-10.3, 2.31, 24.21], [-7.53, 4.22, 24.21], [-9.71, 6.57, 23.92], [-0.0, 8.51, 24.33], [-13.03, 0.49, 24.04], [-12.41, 2.79, 25.11], [-8.99, 9.3, 25.31], [-7.72, 11.48, 25.06], [-11.26, 4.94, 25.43], [-10.1, 12.75, 25.45], [-13.77, 0.07, 25.45], [-10.32, 6.29, 25.42], [-13.52, 6.4, 25.38], [-7.82, 1.28, 25.73], [-11.21, 7.63, 25.72], [-12.49, 9.9, 25.92], [-8.98, 3.45, 26.16], [-9.07, 6.06, 26.44], [-10.37, 10.68, 26.79], [-12.56, 0.16, 26.56], [-10.29, 11.93, 46.66], [-11.1, 8.52, 44.88], [-11.15, 1.6, 44.61], [-0.76, 3.27, 45.09], [-3.09, 4.29, 44.65], [-11.82, 5.27, 43.84], [-9.07, 6.83, 43.46], [-8.45, 12.68, 43.66], [-4.97, 5.37, 43.42], [-13.79, 4.29, 42.83], [-9.25, 9.74, 42.14], [-9.28, 3.14, 42.25], [-6.09, 2.02, 42.08], [-12.91, 2.1, 42.09], [-10.23, 6.5, 40.6], [-10.16, 12.65, 40.69], [-13.74, 5.47, 40.67], [-6.95, 5.24, 40.62], [-9.31, 4.26, 40.07], [-4.32, 3.21, 39.39], [-7.75, 8.46, 39.19], [-7.78, 2.26, 39.19], [-11.21, 3.21, 38.98], [-6.22, 4.26, 38.29], [-8.58, 5.23, 37.73], [-8.66, 11.86, 37.81], [-12.17, 6.39, 37.72], [-5.31, 6.47, 37.72], [-9.56, 8.42, 36.28], [-9.6, 2.09, 36.27], [-6.21, 3.03, 36.19], [-13.19, 3.26, 36.27], [-1.75, 4.24, 35.71], [-10.57, 5.29, 35.01], [-7.12, 6.43, 34.8], [-0.2, 6.23, 34.79], [-10.55, 11.69, 34.61], [-12.46, 4.23, 33.92], [-1.01, 3.28, 33.35], [-7.99, 3.32, 33.18], [-10.95, 8.01, 33.21], [-11.48, 2.05, 33.4], [-8.46, 6.59, 31.59], [-8.99, 0.12, 32.09], [-12.28, 5.44, 31.79], [-5.44, 5.21, 31.0], [-7.82, 4.29, 30.99], [-9.19, 10.18, 30.31], [-13.24, 1.39, 28.38], [-6.66, 2.13, 30.14], [-9.57, 4.04, 29.34], [-4.54, 3.42, 29.44], [-6.4, 4.35, 27.66], [-9.85, 7.03, 28.54], [-9.83, 0.77, 28.34], [-3.99, 1.84, 27.5], [-3.39, 5.53, 46.66], [-4.19, 2.12, 44.88], [-4.25, 8.0, 44.61], [-7.66, 9.67, 45.09], [-9.99, 10.69, 44.65], [-4.91, 11.67, 43.84], [-2.17, 0.43, 43.46], [-1.55, 6.28, 43.66], [-11.87, 11.78, 43.42], [-6.88, 10.69, 42.83], [-2.35, 3.34, 42.14], [-2.37, 9.54, 42.25], [-12.99, 8.42, 42.08], [-6.0, 8.5, 42.09], [-3.33, 0.09, 40.6], [-3.26, 6.24, 40.69], [-6.84, 11.87, 40.67], [-0.04, 11.64, 40.62], [-2.41, 10.67, 40.07], [-11.22, 9.62, 39.39], [-0.85, 2.06, 39.19], [-0.88, 8.67, 39.19], [-4.3, 9.61, 38.98], [-13.12, 10.66, 38.29], [-1.68, 11.64, 37.73], [-1.76, 5.46, 37.81], [-5.27, 12.8, 37.72], [-12.21, 0.07, 37.72], [-2.66, 2.02, 36.28], [-2.7, 8.49, 36.27], [-13.11, 9.44, 36.19], [-6.29, 9.66, 36.27], [-8.66, 10.64, 35.71], [-3.66, 11.69, 35.01], [-0.22, 0.03, 34.8], [-7.1, 12.63, 34.79], [-3.65, 5.28, 34.61], [-5.56, 10.63, 33.92], [-7.91, 9.63, 33.38], [-13.59, 9.01, 32.19], [-4.57, 1.93, 33.5], [-4.49, 8.5, 33.34], [-1.57, 12.03, 32.1], [-1.62, 6.43, 31.82], [-5.56, 11.82, 31.81], [-12.18, 12.2, 30.41], [-0.65, 10.55, 30.42], [-3.16, 2.06, 30.87], [-5.57, 9.13, 30.31], [-12.76, 9.33, 28.77], [-2.37, 8.92, 29.72], [-10.63, 11.19, 28.69], [-1.29, 12.15, 28.58], [-4.42, 11.51, 28.4], [-2.73, 4.87, 28.71], [-7.33, 8.44, 27.69]], "relaxed_positions_A": [[-1.99, 7.38, 7.19], [-6.86, 10.2, 7.1], [-5.47, 1.94, 7.3], [-5.66, 4.51, 7.84], [-2.03, 10.96, 7.59], [-0.87, 0.42, 7.88], [-4.51, 6.67, 7.85], [-3.17, 1.69, 8.31], [-6.83, 1.72, 8.17], [-3.29, 7.8, 8.06], [-6.64, 8.15, 7.96], [-0.87, 3.08, 8.1], [-3.87, 9.32, 8.07], [-5.57, 11.63, 8.26], [-2.07, 5.22, 8.57], [-2.79, 7.47, 9.6], [-3.47, 12.4, 9.27], [-6.3, 1.48, 9.72], [-4.08, 3.83, 9.52], [-6.9, 5.54, 9.63], [-1.25, 10.28, 9.91], [-4.75, 6.47, 10.63], [-1.26, 12.79, 10.63], [-6.17, 8.53, 10.57], [-2.44, 2.22, 10.84], [-3.54, 9.83, 10.79], [-3.45, 3.5, 11.0], [-6.97, 9.91, 10.96], [-6.96, 3.43, 11.1], [-5.92, 11.16, 10.92], [-2.65, 4.86, 11.41], [-4.76, 0.49, 11.36], [-1.3, 7.0, 11.4], [-4.53, 3.06, 12.15], [-3.45, 7.87, 12.3], [-0.72, 9.65, 12.45], [-2.73, 12.03, 12.47], [-6.9, 1.0, 12.61], [-5.83, 5.81, 12.76], [-5.62, 8.33, 13.53], [-2.17, 1.92, 13.53], [-0.72, 3.95, 13.54], [-4.53, 10.54, 13.84], [-3.45, 5.43, 13.87], [-6.9, 5.37, 13.91], [-3.45, 11.77, 13.91], [-6.9, 11.71, 13.95], [-1.08, 6.59, 13.98], [-4.18, 0.38, 14.28], [-5.62, 2.4, 14.29], [-2.17, 8.81, 14.29], [-2.38, 11.32, 15.06], [-3.45, 3.33, 15.21], [-6.18, 5.11, 15.35], [-4.18, 7.48, 15.37], [-6.9, 9.26, 15.52], [-1.08, 1.27, 15.67], [-4.73, 10.19, 16.44], [-1.28, 3.78, 16.44], [-6.18, 12.21, 16.45], [-2.38, 6.0, 16.74], [-3.45, 0.89, 16.78], [-3.45, 7.23, 16.82], [-6.9, 0.82, 16.82], [-6.9, 7.16, 16.86], [-5.83, 2.05, 16.89], [-2.73, 8.64, 17.19], [-4.73, 4.26, 17.19], [-1.28, 10.67, 17.19], [-4.53, 6.78, 17.96], [-3.45, 11.6, 18.12], [-0.72, 0.56, 18.26], [-2.73, 2.94, 18.28], [-6.9, 4.72, 18.42], [-5.83, 9.53, 18.58], [-5.62, 12.05, 19.35], [-2.17, 5.64, 19.35], [-0.72, 7.67, 19.35], [-4.53, 1.45, 19.65], [-3.45, 9.15, 19.68], [-6.9, 9.09, 19.72], [-3.45, 2.68, 19.72], [-6.9, 2.62, 19.76], [-1.08, 10.31, 19.8], [-4.18, 4.1, 20.09], [-5.62, 6.12, 20.1], [-2.17, 12.53, 20.1], [-2.38, 2.24, 20.87], [-3.45, 7.05, 21.03], [-6.18, 8.83, 21.17], [-4.18, 11.2, 21.19], [-6.89, 0.23, 21.27], [-1.04, 4.88, 21.56], [-4.71, 1.08, 22.22], [-1.28, 7.53, 22.24], [-6.09, 3.17, 22.33], [-2.41, 9.68, 22.61], [-3.51, 4.59, 22.6], [-3.44, 10.94, 22.62], [-6.9, 4.54, 22.73], [-6.93, 10.93, 22.66], [-5.89, 5.83, 22.79], [-2.62, 12.33, 22.92], [-4.69, 8.04, 22.98], [-1.25, 1.61, 23.0], [-4.55, 10.61, 23.76], [-3.41, 2.41, 24.05], [-0.57, 4.22, 24.2], [-2.79, 6.61, 23.79], [-6.96, 8.47, 24.24], [-5.93, 0.5, 24.2], [-5.51, 2.87, 25.15], [-2.13, 9.23, 25.49], [-0.65, 11.4, 25.24], [-4.17, 5.0, 25.34], [-3.37, 12.7, 25.34], [-6.83, 12.78, 25.49], [-3.3, 6.4, 25.33], [-6.59, 6.41, 25.5], [-1.02, 1.27, 25.7], [-4.29, 7.69, 25.58], [-5.62, 9.86, 25.85], [-2.2, 3.56, 25.97], [-1.95, 6.36, 26.22], [-3.49, 10.72, 26.67], [-5.76, 12.33, 26.61], [-8.89, 7.38, 7.19], [-13.77, 10.2, 7.1], [-12.37, 1.94, 7.3], [-12.56, 4.51, 7.84], [-8.93, 10.96, 7.59], [-7.77, 0.42, 7.88], [-11.41, 6.67, 7.85], [-10.07, 1.69, 8.31], [-13.73, 1.72, 8.17], [-10.2, 7.8, 8.06], [-13.54, 8.15, 7.96], [-7.77, 3.08, 8.1], [-10.77, 9.32, 8.07], [-12.47, 11.63, 8.26], [-8.97, 5.22, 8.57], [-9.69, 7.47, 9.6], [-10.37, 12.4, 9.27], [-13.21, 1.48, 9.72], [-10.99, 3.83, 9.52], [-13.8, 5.54, 9.63], [-8.15, 10.28, 9.91], [-11.66, 6.47, 10.63], [-8.16, 12.79, 10.63], [-13.07, 8.53, 10.57], [-9.34, 2.22, 10.84], [-10.44, 9.83, 10.79], [-10.35, 3.5, 11.0], [-0.07, 9.91, 10.96], [-0.05, 3.43, 11.1], [-12.82, 11.16, 10.92], [-9.55, 4.86, 11.41], [-11.67, 0.49, 11.36], [-8.2, 7.0, 11.4], [-11.43, 3.06, 12.15], [-10.35, 7.87, 12.3], [-7.63, 9.65, 12.45], [-9.63, 12.03, 12.47], [0.0, 1.0, 12.61], [-12.73, 5.81, 12.76], [-12.53, 8.33, 13.53], [-9.07, 1.92, 13.53], [-7.63, 3.95, 13.54], [-11.43, 10.54, 13.84], [-10.35, 5.43, 13.87], [0.0, 5.37, 13.91], [-10.35, 11.77, 13.91], [0.0, 11.71, 13.95], [-7.98, 6.59, 13.98], [-11.08, 0.38, 14.28], [-12.53, 2.4, 14.29], [-9.07, 8.81, 14.29], [-9.28, 11.32, 15.06], [-10.35, 3.33, 15.21], [-13.08, 5.11, 15.35], [-11.08, 7.48, 15.37], [0.0, 9.26, 15.52], [-7.98, 1.27, 15.67], [-11.63, 10.19, 16.44], [-8.18, 3.78, 16.44], [-13.08, 12.21, 16.45], [-9.28, 6.0, 16.74], [-10.35, 0.89, 16.78], [-10.35, 7.23, 16.82], [0.0, 0.82, 16.82], [0.0, 7.16, 16.86], [-12.73, 2.05, 16.89], [-9.63, 8.64, 17.19], [-11.63, 4.26, 17.19], [-8.18, 10.67, 17.19], [-11.43, 6.78, 17.96], [-10.35, 11.6, 18.12], [-7.63, 0.56, 18.26], [-9.63, 2.94, 18.28], [0.0, 4.72, 18.42], [-12.73, 9.53, 18.58], [-12.53, 12.05, 19.35], [-9.07, 5.64, 19.35], [-7.63, 7.67, 19.35], [-11.43, 1.45, 19.65], [-10.35, 9.15, 19.68], [0.0, 9.09, 19.72], [-10.35, 2.68, 19.72], [0.0, 2.62, 19.76], [-7.98, 10.31, 19.8], [-11.08, 4.1, 20.09], [-12.53, 6.12, 20.1], [-9.07, 12.53, 20.1], [-9.28, 2.24, 20.87], [-10.35, 7.05, 21.03], [-13.08, 8.83, 21.17], [-11.08, 11.2, 21.19], [-13.79, 0.24, 21.24], [-8.01, 4.92, 21.6], [-11.62, 1.04, 22.2], [-8.17, 7.5, 22.26], [-12.88, 3.19, 22.38], [-9.33, 9.67, 22.59], [-10.38, 4.56, 22.61], [-10.33, 10.95, 22.62], [-13.74, 4.54, 22.72], [-0.06, 10.96, 22.73], [-12.78, 5.86, 22.81], [-9.54, 12.36, 22.88], [-11.58, 8.05, 22.98], [-8.1, 1.57, 23.04], [-11.39, 10.63, 23.83], [-10.3, 2.29, 24.21], [-7.53, 4.22, 24.22], [-9.7, 6.57, 23.92], [0.0, 8.51, 24.33], [-12.99, 0.48, 24.08], [-12.41, 2.8, 25.08], [-9.0, 9.29, 25.29], [-7.71, 11.46, 25.06], [-11.24, 4.94, 25.41], [-10.1, 12.73, 25.41], [-13.76, 0.04, 25.46], [-10.31, 6.29, 25.41], [-13.52, 6.39, 25.36], [-7.82, 1.27, 25.71], [-11.21, 7.63, 25.72], [-12.49, 9.9, 25.92], [-9.0, 3.43, 26.14], [-9.07, 6.07, 26.45], [-10.36, 10.67, 26.79], [-12.58, 0.04, 26.61], [-10.29, 11.94, 46.56], [-11.09, 8.53, 44.79], [-11.15, 1.6, 44.52], [-0.76, 3.28, 45.0], [-3.09, 4.3, 44.56], [-11.81, 5.27, 43.75], [-9.07, 6.84, 43.37], [-8.44, 12.69, 43.57], [-4.97, 5.38, 43.33], [-13.78, 4.3, 42.74], [-9.25, 9.75, 42.05], [-9.27, 3.15, 42.16], [-6.08, 2.02, 41.99], [-12.9, 2.11, 42.0], [-10.23, 6.5, 40.51], [-10.15, 12.65, 40.6], [-13.74, 5.48, 40.57], [-6.94, 5.25, 40.52], [-9.31, 4.27, 39.98], [-4.32, 3.22, 39.3], [-7.75, 8.47, 39.1], [-7.77, 2.27, 39.1], [-11.2, 3.22, 38.89], [-6.21, 4.27, 38.2], [-8.58, 5.24, 37.64], [-8.66, 11.87, 37.71], [-12.17, 6.4, 37.63], [-5.3, 6.48, 37.62], [-9.55, 8.43, 36.19], [-9.6, 2.1, 36.18], [-6.21, 3.04, 36.1], [-13.19, 3.27, 36.17], [-1.75, 4.24, 35.61], [-10.56, 5.29, 34.92], [-7.12, 6.44, 34.71], [-0.19, 6.24, 34.7], [-10.55, 11.69, 34.52], [-12.46, 4.24, 33.83], [-0.99, 3.29, 33.27], [-8.01, 3.23, 33.2], [-10.97, 7.92, 33.09], [-11.46, 2.05, 33.34], [-8.51, 6.54, 31.71], [-9.03, 0.08, 32.13], [-12.28, 5.48, 31.71], [-5.5, 5.17, 31.07], [-7.86, 4.25, 31.04], [-9.16, 10.32, 30.26], [-13.3, 1.38, 28.31], [-6.71, 2.11, 30.15], [-9.57, 4.08, 29.34], [-4.61, 3.4, 29.45], [-6.4, 4.32, 27.67], [-9.81, 7.05, 28.47], [-9.9, 0.87, 28.26], [-3.96, 1.81, 27.54], [-3.39, 5.54, 46.56], [-4.19, 2.12, 44.79], [-4.24, 8.01, 44.52], [-7.66, 9.68, 45.0], [-9.99, 10.7, 44.56], [-4.91, 11.68, 43.75], [-2.17, 0.43, 43.37], [-1.54, 6.29, 43.57], [-11.87, 11.78, 43.33], [-6.88, 10.7, 42.74], [-2.34, 3.35, 42.05], [-2.37, 9.55, 42.16], [-12.99, 8.43, 41.99], [-6.0, 8.51, 42.0], [-3.32, 0.1, 40.51], [-3.25, 6.25, 40.6], [-6.83, 11.88, 40.57], [-0.04, 11.65, 40.52], [-2.4, 10.67, 39.98], [-11.22, 9.62, 39.3], [-0.84, 2.06, 39.1], [-0.87, 8.67, 39.1], [-4.3, 9.62, 38.89], [-13.11, 10.67, 38.2], [-1.68, 11.64, 37.64], [-1.76, 5.47, 37.71], [-5.27, 12.81, 37.63], [-12.21, 0.08, 37.62], [-2.65, 2.03, 36.19], [-2.69, 8.5, 36.18], [-13.11, 9.44, 36.1], [-6.29, 9.67, 36.17], [-8.65, 10.65, 35.61], [-3.66, 11.7, 34.92], [-0.21, 0.04, 34.71], [-7.09, 12.64, 34.7], [-3.64, 5.29, 34.52], [-5.56, 10.64, 33.83], [-7.89, 9.66, 33.29], [-13.62, 9.03, 32.21], [-4.6, 1.88, 33.47], [-4.47, 8.5, 33.31], [-1.54, 12.07, 32.14], [-1.67, 6.52, 31.77], [-5.52, 11.87, 31.75], [-12.2, 12.25, 30.39], [-0.64, 10.58, 30.44], [-3.23, 2.07, 30.92], [-5.55, 9.29, 30.23], [-12.8, 9.38, 28.78], [-2.41, 8.96, 29.81], [-10.65, 11.29, 28.65], [-1.34, 12.18, 28.63], [-4.45, 11.52, 28.37], [-2.86, 4.9, 28.73], [-7.32, 8.42, 27.69]], "largest_force_eV_per_A": 0.069}, "notes_on_the_results": {"warnings": ["Sr₃SiO₅'s bare levels, and so the dipole, are those of its partly filled plane, and may be far from a real surface's. So may the line-up, where the crystals hardly bond.", "In₅Cl₉'s bare levels, and so the dipole, are those of its partly filled plane, and may be far from a real surface's. So may the line-up, where the crystals hardly bond.", "The joined cell has rearranged, moving an atom of Cl in In₅Cl₉ by 4.6 Å, and another search could end elsewhere.", "The crystals have begun to react or mix, and the values include that. These atoms have lost at least half of their shortest bonds to their own crystal, and are bonded to the other: 1 In of In₅Cl₉ (from Cl to O) and 1 Cl of In₅Cl₉ (from In to Sr).", "Alone, the slab of Sr₃SiO₅ has rearranged, moving an atom of O by 1.3 Å. Its bare levels are that slab's, and the work is measured against it.", "In the joined cell, through much of the slab of In₅Cl₉, some distances between neighbours have changed by about 0.5 Å beyond any strain, so it may no longer have the structure that is named."]}, "run_times": ["structure search with the learned potential PET-MAD and D3 (364 atoms): 3,416 s on 16 vCPUs (AMD EPYC).", "r²SCAN+rVV10 potentials and edges of a bulk crystal in our DFT code, 2 runs (28 to 36 atoms): 10 to 14 s each on 16 vCPUs (AMD EPYC).", "HSE06 band edges of a bulk crystal in our DFT code, 2 runs (28 to 36 atoms): 8 to 26 s each on 60 vCPUs (AMD EPYC, Intel Xeon).", "r²SCAN+rVV10 relaxation of a slab in our DFT code, 4 runs (364 atoms): 1,439 to 3,835 s each on 60 vCPUs (AMD EPYC, Intel Xeon).", "r²SCAN+rVV10 single point of a slab in our DFT code, 3 runs (364 atoms): 265 to 384 s each on 60 vCPUs (AMD EPYC, Intel Xeon).", "r²SCAN+rVV10 relaxation of a slab in our DFT code, 4 runs (112 to 252 atoms): 130 to 759 s each on 16 vCPUs (AMD EPYC, Intel Xeon).", "r²SCAN+rVV10 single point of a slab in our DFT code, 4 runs (112 to 252 atoms): 63 to 640 s each on 16 vCPUs (AMD EPYC, Intel Xeon)."]}